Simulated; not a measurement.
{"property": "cleavage", "host": "Ga2O3", "host_structure": "corundum-type", "plane": "(0 0 0 1)", "series": ["The cleavage of corundum-type Ga2O3", "The cleavage of corundum-type crystals on (0 0 0 1)"], "definition": "The work of separation is the energy to part the crystal at a cut, per unit area, and so is the sum of the two new faces' energies. The rigid one moves the two sides apart with no atom relaxed, and the traction is its slope with the opening. The cut is the one with the lowest relaxed work that was found in the plane's own cell, and the lowest work also counts any wider cell that was searched. Griffith's toughness is the stress intensity at which a sharp mode-I crack on this plane releases the lowest work, by anisotropic elasticity in plane strain. It is given as a range over the directions of the crack's front. It leaves out lattice trapping and plastic flow, so a ductile metal's real toughness is far higher. The z axis is the plane's normal, so a slab's upper face is (0 0 0 1).", "method": "r²SCAN in VASP 6.6.1 (a patched build), on 40 atoms that are 17.9 Å thick, in a cell of 4.99 × 4.99 Å at 60°, with about 12.5 Å of vacuum once they're apart. The learned potential PET-MAD ranked 9 cuts of the plane's own cell, and searched the lowest for other forms, in 48 relaxations from shakes and bursts of heat. It searched 1 doubled cell likewise, for reconstructions and stepped cuts, in 339 more. r²SCAN then relaxed the starts that are listed, and every value and structure here is DFT's. No atom was added or removed, and a reconstruction of a longer period would be missed. Forms in which N or O pairs as in a molecule were left out, where there was any other. Proposed forms in which a layer peels off were left out, since in a metastable crystal they begin another phase. So were clean faces on which the search's heat or hard shakes had put an atom on another element's site, or sunk one metal below another, which takes diffusion. The slab's middle, with 10 of its atoms, was held as in the crystal. The rest was relaxed on 9 k-points, and the energy is on 25 k-points, with Gaussian smearing of 0.07 eV and, where its faces differ, a dipole correction. A relaxation had that only if the slab has a gap and its two vacuum levels differ by over 1 eV. The closed cell has the same points in the plane, and its cut was opened by lengthening its third vector. All values are from plane waves to 600 eV and the PAW datasets Ga_h and O_GW_new. Stresses were corrected for the basis's Pulay stress. Moments, parallel on each face, were tried on the atoms that lose bonds, in the rigid cut and in any low slab with a gap under 0.6 eV. A magnetic state is given if it's over 4 meV lower, so where moments are just setting in, a traction can be too high by a few per cent of the peak. PBEsol and r²SCAN+rVV10 repeated the key energies, and the traction at r²SCAN's peak, as single points on its structures, strained to their own lattices, but for r²SCAN+rVV10, which is on r²SCAN's. HSE06 repeated the relaxed work on the unstrained structures and 9 k-points, with r²SCAN's change to the finer mesh added. The other functionals had the starting moments of r²SCAN's magnetic states, and tried no others. Bader's charges are from critic2. Neighbours are listed out to 2.35 Å, or to 1.22 times the nearest one's distance if that is more, and gaps are those on the k-mesh. There is no spin–orbit coupling, zero-point motion or temperature.", "known_errors": "On the cases calculated so far, the main method missed its check against published measurements, most of them taken from abstracts or at second hand: Griffith's toughness was off by 31% (0.18 MPa√m) at the median of 37 measured planes of brittle crystals, and too low in 25, and the order was right in 92% of the pairs whose measurements differ by over 30%. The plane of lowest toughness was one that is seen to cleave most readily in 36 of 47 crystals. In a sample of planes, a finer k-mesh or a thicker slab moved the work by under 1%, but by 3% where a face reconstructs deeply. Single points in a second code, our DFT code, on the same structures gave most works within 2%, and all within about 4%. With dispersion a slab still attracts its images: twice the vacuum raised such functionals' works by up to 0.013 J/m², which is 3% of a layered crystal's. A harder search of the wider cells was then added wherever a wider form competes, except in metallic elements, but such a plane may have a still lower one. The traction is that of the cut of the lowest rigid work, and on the learned potential another cut's peak is over 10% lower in 4% of planes.", "rigid_work_of_separation_J_per_m2": {"r2SCAN": 5.33, "PBEsol": 4.97, "r2SCAN+rVV10": 5.82}, "relaxed_work_of_separation_J_per_m2": {"r2SCAN": 2.45, "PBEsol": 2.21, "r2SCAN+rVV10": 2.92, "HSE06": 2.14}, "agreement_on_the_lowest_work": "The methods span 0.78 J/m², or 32% of their mean size.", "peak_traction_GPa": {"r2SCAN": 38.4, "PBEsol": 36.0, "r2SCAN+rVV10": 39.9}, "agreement_on_the_traction": "The methods span 3.9 GPa, or 10% of their mean size.", "opening_at_the_peak_r2SCAN_ang": 0.53, "Griffith_toughness_r2SCAN_MPa_sqrt_m": [0.85, 0.85], "stiffness_along_the_normal_r2SCAN_GPa": 379, "cut": {"bonds_broken_in_the_cell": "6 Ga–O of 2.08 Å", "outermost_atoms": "1 Ga on both faces", "gap_between_its_atomic_planes_ang": 0.6, "bonds_broken_per_nm2": 27.8, "rigid_work_per_broken_bond_r2SCAN_eV": 1.2}, "perfect_crystal_r2SCAN": {"space_group": "R-3c (167)", "conventional_cell_to_which_the_indices_refer": {"a_ang": 4.994, "c_ang": 13.461, "gamma": 120.0}, "gap_eV": 3.46, "atoms": [{"element": "Ga", "neighbours_ang": "3 O at 1.929, 3 O at 2.076", "bader_charge_e": 1.98}, {"element": "O", "neighbours_ang": "2 Ga at 1.929, 2 Ga at 2.076", "bader_charge_e": -1.32}]}, "rigid_opening_r2SCAN": {"columns": ["opening_ang", "energy_J_per_m2", "traction_GPa", "gap_eV"], "rows": ["0 | 0.0 | 0.18 | 3.47", "0.15 | 0.178 | 21.7 | 3.35", "0.3 | 0.595 | 32.3 | 3.19", "0.45 | 1.135 | 37.9 | 2.96", "0.53 | 1.439 | 38.4 | 2.82", "0.6 | 1.708 | 38.1 | 2.66", "0.8 | 2.439 | 34.6 | 2.22", "1.05 | 3.213 | 27.6 | 1.7", "1.4 | 4.011 | 18.9 | 1.14", "1.9 | 4.684 | 9.42 | 0.66", "2.6 | 5.1 | 3.7 | 0.39", "3.6 | 5.283 | 1.14 | 0.39", "apart | 5.334 | – | 0.66"]}, "starts_on_the_coarser_mesh_r2SCAN": [{"start": "the rigid cut", "work_J_per_m2": 2.45, "ended": "as the one given"}, {"start": "a shake of the best", "work_J_per_m2": 2.45}], "relaxed_slab_r2SCAN": {"slab_gap_eV": 3.49, "ionisation_energy_of_the_highest_filled_level_which_may_be_a_surface_state_eV": 7.02, "outermost_atoms_of_either_face": [{"element": "Ga", "depth_ang": 0.0, "moved_outwards_ang": -0.7, "moved_sideways_ang": 0.0, "neighbours_ang": "3 O at 1.776", "bader_charge_e": 1.84}, {"element": "O", "depth_ang": 0.1, "moved_outwards_ang": 0.02, "moved_sideways_ang": 0.08, "neighbours_ang": "1 Ga at 1.776, 1 Ga at 1.892, 1 Ga at 1.993", "bader_charge_e": -1.26}, {"element": "Ga", "depth_ang": 0.99, "moved_outwards_ang": -0.05, "moved_sideways_ang": 0.0, "neighbours_ang": "3 O at 1.892, 3 O at 2.054", "bader_charge_e": 1.98}, {"element": "Ga", "depth_ang": 1.34, "moved_outwards_ang": 0.2, "moved_sideways_ang": 0.0, "neighbours_ang": "6 O at 1.994", "bader_charge_e": 2.0}, {"element": "O", "depth_ang": 2.34, "moved_outwards_ang": 0.02, "moved_sideways_ang": 0.03, "neighbours_ang": "1 Ga at 1.937, 1 Ga at 1.995, 1 Ga at 2.054, 1 Ga at 2.098", "bader_charge_e": -1.34}], "structure": {"cell_ang": [[4.994, 0.0, 0.0], [2.497, 4.325, 0.0], [0.0, 0.0, 29.9]], "atoms_ang": ["Ga 0.000 0.000 6.954", "O 0.833 1.565 7.053", "O -1.772 -0.061 7.053", "O 0.939 -1.504 7.053", "Ga 2.497 1.442 7.945", "Ga -2.497 -1.442 8.293", "O -0.776 -1.546 9.297", "O 1.727 0.101 9.297", "O -0.951 1.445 9.297", "Ga 0.000 0.000 10.169", "Ga 2.497 1.442 10.716", "O 3.250 3.007 11.560", "O 0.766 1.311 11.560", "O 3.476 0.008 11.560", "Ga 4.994 2.884 12.377", "Ga 0.000 0.000 12.980", "O 1.740 -0.130 13.805", "O 4.237 1.571 13.805", "O 1.515 2.884 13.805", "Ga 2.497 1.442 14.629", "Ga 4.994 2.884 15.224", "O 5.752 4.455 16.048", "O 3.255 2.754 16.048", "O 5.976 1.442 16.048", "Ga 7.492 4.325 16.872", "Ga 2.497 1.442 17.476", "O 4.242 1.319 18.293", "O 6.726 3.015 18.293", "O 4.015 4.318 18.293", "Ga 4.994 2.884 19.137", "Ga 7.492 4.325 19.684", "O 8.267 5.872 20.556", "O 5.765 4.224 20.556", "O 8.443 2.880 20.556", "Ga 9.989 5.767 21.559", "Ga 4.994 2.884 21.908", "O 6.659 2.760 22.800", "O 9.264 4.387 22.800", "O 6.552 5.829 22.800", "Ga 7.492 4.325 22.899"]}}, "run_times": ["r²SCAN relaxation of the crystal, in VASP (10 atoms): 427 s on 32 vCPUs (AMD EPYC).", "a search of cuts and their faces on the learned potential PET-MAD (40 atoms): 152 s on 16 vCPUs (Intel Xeon).", "r²SCAN relaxation of a slab, in VASP (40 atoms): 952 s on 32 vCPUs (AMD EPYC).", "r²SCAN relaxation of a slab, from a shake, in VASP (40 atoms): 1,074 s on 32 vCPUs (AMD EPYC).", "r²SCAN single point of the closed cell, in VASP, 2 runs (40 atoms): 128 to 308 s each on 32 vCPUs (AMD EPYC).", "r²SCAN single point of a slab, in VASP, 3 runs (40 atoms): 226 to 1,090 s each on 32 vCPUs (AMD EPYC).", "r²SCAN single point of a partly opened cut, in VASP, 11 runs (40 atoms): 223 to 596 s each on 32 vCPUs (AMD EPYC, Intel Xeon).", "PBEsol relaxation of the crystal, in VASP (10 atoms): 76 s on 32 vCPUs (AMD EPYC).", "PBEsol single point of the closed cell, in VASP (40 atoms): 65 s on 32 vCPUs (AMD EPYC).", "PBEsol single point of a slab, in VASP, 2 runs (40 atoms): 159 to 213 s each on 32 vCPUs (AMD EPYC).", "PBEsol single point of a partly opened cut, in VASP (40 atoms): 97 s on 32 vCPUs (Intel Xeon).", "r²SCAN+rVV10 single point of the closed cell, in VASP (40 atoms): 194 s on 32 vCPUs (AMD EPYC).", "r²SCAN+rVV10 single point of a slab, in VASP, 2 runs (40 atoms): 381 to 437 s each on 32 vCPUs (AMD EPYC, Intel Xeon).", "r²SCAN+rVV10 single point of a partly opened cut, in VASP (40 atoms): 442 s on 32 vCPUs (AMD EPYC).", "HSE06 single point of the closed cell, in VASP (40 atoms): 4,491 s on 32 vCPUs (Intel Xeon).", "HSE06 single point of a slab, in VASP (40 atoms): 3,243 s on 32 vCPUs (AMD EPYC).", "a search of faces in a wider cell on the learned potential PET-MAD (80 atoms): 2,244 s on 16 vCPUs (Intel Xeon).", "r²SCAN phonons and stiffness of the unstrained crystal, in VASP (20 atoms): 2,253 s on 32 vCPUs (AMD EPYC)."]}